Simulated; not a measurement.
{"series": "Reactions with Al(CH3)2Cl in the gas: exchange of ligands, by its Al–Cl, at a precursor's H", "what_changes": "the precursor, which may be a fragment of one or the product of its earlier exchanges, and may never have been made", "about": "These values are gathered from the members' own records, and the series may have further members that aren't given here. A pair of members is compared in the methods that have both. The methods disagree on it if two put it in opposite orders, each by more than any stated margin, and it's otherwise too close to tell if one is within that margin. Signs are counted likewise. A percentage is null where the mean size is within the margin. Agreement between methods doesn't show that they're right.", "quantities": [{"quantity": "the reaction's enthalpy at 298 K, in kJ/mol", "methods_and_checks": ["Single points in def2-TZVPD in PySCF, on ωB97X-D3(BJ) structures (or in a few cases ωB97X-V's) that the learned potential OrbMol-v2 proposed, with harmonic thermal terms. Each is one reaction of free molecules in the gas, which was listed by rule, and the pair may react faster in another way. Against measurements on small molecules, ωB97M-V missed three of our five marks. Its reaction enthalpies are off by 7 kJ/mol on average (8%) in 27 cases with no transition metal, which passed, and by 20 (24%) in 14 with one, which missed. Its 16 rates of abstraction are off threefold on average, which passed. Its 12 other rates are off twentyfold, and their changes between like cases by 106%, which missed. The worst are its only two of transition metals: Ti(NMe2)4 with NH3 is ten million times too slow, for no known reason, and Fe(CO)4 with H2, which changes spin, 20,000 times too fast. Its 20 activation energies are off by 7 kJ/mol (42%), which missed. In that order CCSD(T), which lacks that Ti case, is off by 6%, 16%, elevenfold, eightfold and 21%. Four more cases have no calculated rate. Nearly all the rates are of silanes and germanes, and none is of Mo, W, Ru, Rh or Ir, nor of an exchange between centres, a silylation, an addition to an oxo or a transfer of O."], "members": [{"member": "GeH4 + Al(CH3)2Cl → GeH3Cl + AlH(CH3)2", "ωB97M-V": 106.9, "PW6B95-D3(BJ)": 105.9, "PBE0-D3(BJ)": 106.3, "r²SCAN-D4": 111.0}, {"member": "MoH2Cp2 + Al(CH3)2Cl → MoHCp2Cl + AlH(CH3)2 (Cp is cyclopentadienyl, C5H5)", "ωB97M-V": 111.9, "PW6B95-D3(BJ)": 107.0, "PBE0-D3(BJ)": 112.5, "r²SCAN-D4": 113.0}, {"member": "SiH2I2 + Al(CH3)2Cl → SiHClI2 + AlH(CH3)2", "ωB97M-V": 83.8, "PW6B95-D3(BJ)": 83.8, "PBE0-D3(BJ)": 83.9, "r²SCAN-D4": 86.6}, {"member": "SiH3N(CH3)2 + Al(CH3)2Cl → SiH2ClN(CH3)2 + AlH(CH3)2", "ωB97M-V": 58.1, "PW6B95-D3(BJ)": 59.0, "PBE0-D3(BJ)": 58.3, "r²SCAN-D4": 60.8}, {"member": "WH2Cp2 + Al(CH3)2Cl → WHCp2Cl + AlH(CH3)2 (Cp is cyclopentadienyl, C5H5)", "ωB97M-V": 106.4, "PW6B95-D3(BJ)": 102.9, "PBE0-D3(BJ)": 107.6, "r²SCAN-D4": 109.2}], "agreement": {"margin": 4.0, "all methods": {"on_each_member's_sign": {"agree": 5, "disagree": 0}, "on_each_pair's_order": {"agree": 7, "disagree": 0, "too_close_to_tell": 3}}, "PW6B95-D3(BJ) against ωB97M-V": {"on_each_member's_sign": {"agree": 5, "disagree": 0}, "on_each_pair's_order": {"agree": 8, "disagree": 0, "too_close_to_tell": 2}, "mean_difference": -1.7, "mean_absolute_difference_as_percent_of_the_mean_size": 2.2, "mean_absolute_difference_in_changes_between_members_as_percent_of_their_mean_size": 11.6}, "PBE0-D3(BJ) against ωB97M-V": {"on_each_member's_sign": {"agree": 5, "disagree": 0}, "on_each_pair's_order": {"agree": 9, "disagree": 0, "too_close_to_tell": 1}, "mean_difference": 0.3, "mean_absolute_difference_as_percent_of_the_mean_size": 0.6, "mean_absolute_difference_in_changes_between_members_as_percent_of_their_mean_size": 3.1}, "r²SCAN-D4 against ωB97M-V": {"on_each_member's_sign": {"agree": 5, "disagree": 0}, "on_each_pair's_order": {"agree": 7, "disagree": 0, "too_close_to_tell": 3}, "mean_difference": 2.7, "mean_absolute_difference_as_percent_of_the_mean_size": 2.9, "mean_absolute_difference_in_changes_between_members_as_percent_of_their_mean_size": 4.7}}}, {"quantity": "the enthalpy of the fastest path's highest saddle over the free reactants at 298 K, in kJ/mol", "methods_and_checks": ["Single points in def2-TZVPD in PySCF, on ωB97X-D3(BJ) structures (or in a few cases ωB97X-V's) that the learned potential OrbMol-v2 proposed, with harmonic thermal terms. Each is one reaction of free molecules in the gas, which was listed by rule, and the pair may react faster in another way. Against measurements on small molecules, ωB97M-V missed three of our five marks. Its reaction enthalpies are off by 7 kJ/mol on average (8%) in 27 cases with no transition metal, which passed, and by 20 (24%) in 14 with one, which missed. Its 16 rates of abstraction are off threefold on average, which passed. Its 12 other rates are off twentyfold, and their changes between like cases by 106%, which missed. The worst are its only two of transition metals: Ti(NMe2)4 with NH3 is ten million times too slow, for no known reason, and Fe(CO)4 with H2, which changes spin, 20,000 times too fast. Its 20 activation energies are off by 7 kJ/mol (42%), which missed. In that order CCSD(T), which lacks that Ti case, is off by 6%, 16%, elevenfold, eightfold and 21%. Four more cases have no calculated rate. Nearly all the rates are of silanes and germanes, and none is of Mo, W, Ru, Rh or Ir, nor of an exchange between centres, a silylation, an addition to an oxo or a transfer of O."], "members": [{"member": "GeH4 + Al(CH3)2Cl → GeH3Cl + AlH(CH3)2", "ωB97M-V": 100.6, "PW6B95-D3(BJ)": 91.3, "PBE0-D3(BJ)": 88.5, "r²SCAN-D4": 91.9}, {"member": "MoH2Cp2 + Al(CH3)2Cl → MoHCp2Cl + AlH(CH3)2 (Cp is cyclopentadienyl, C5H5)", "ωB97M-V": 90.1, "PW6B95-D3(BJ)": 77.9, "PBE0-D3(BJ)": 86.1, "r²SCAN-D4": 85.7}, {"member": "SiH2I2 + Al(CH3)2Cl → SiHClI2 + AlH(CH3)2", "ωB97M-V": 76.9, "PW6B95-D3(BJ)": 63.9, "PBE0-D3(BJ)": 61.3, "r²SCAN-D4": 66.5}, {"member": "SiH3N(CH3)2 + Al(CH3)2Cl → SiH2ClN(CH3)2 + AlH(CH3)2", "ωB97M-V": 39.8, "PW6B95-D3(BJ)": 30.1, "PBE0-D3(BJ)": 28.8, "r²SCAN-D4": 32.2}, {"member": "WH2Cp2 + Al(CH3)2Cl → WHCp2Cl + AlH(CH3)2 (Cp is cyclopentadienyl, C5H5)", "ωB97M-V": 100.8, "PW6B95-D3(BJ)": 88.6, "PBE0-D3(BJ)": 95.8, "r²SCAN-D4": 95.8}], "agreement": {"margin": 4.0, "all methods": {"on_each_member's_sign": {"agree": 5, "disagree": 0}, "on_each_pair's_order": {"agree": 8, "disagree": 0, "too_close_to_tell": 2}}, "PW6B95-D3(BJ) against ωB97M-V": {"on_each_member's_sign": {"agree": 5, "disagree": 0}, "on_each_pair's_order": {"agree": 9, "disagree": 0, "too_close_to_tell": 1}, "mean_difference": -11.3, "mean_absolute_difference_as_percent_of_the_mean_size": 13.8, "mean_absolute_difference_in_changes_between_members_as_percent_of_their_mean_size": 6.8}, "PBE0-D3(BJ) against ωB97M-V": {"on_each_member's_sign": {"agree": 5, "disagree": 0}, "on_each_pair's_order": {"agree": 8, "disagree": 0, "too_close_to_tell": 2}, "mean_difference": -9.54, "mean_absolute_difference_as_percent_of_the_mean_size": 11.7, "mean_absolute_difference_in_changes_between_members_as_percent_of_their_mean_size": 20.8}, "r²SCAN-D4 against ωB97M-V": {"on_each_member's_sign": {"agree": 5, "disagree": 0}, "on_each_pair's_order": {"agree": 9, "disagree": 0, "too_close_to_tell": 1}, "mean_difference": -7.22, "mean_absolute_difference_as_percent_of_the_mean_size": 8.8, "mean_absolute_difference_in_changes_between_members_as_percent_of_their_mean_size": 10.8}}}]}